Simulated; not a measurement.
{"property": "ideal tensile strength", "host": "W", "host_structure": "bcc", "load": "tension along [1 0 0]", "guest": "Au on 1 of 16 W sites", "cell": "W15Au", "series": ["The ideal strength of bcc W in tension along [1 0 0], with a guest on 1 of 16 W sites", "The ideal strength of bcc W in tension along [1 0 0], by its share of Au on W sites"], "definition": "The crystal is stretched along [1 0 0], which is z, with its atoms and the other five stresses relaxed. The x axis is along [0 1 0]. The guests form an ordered, neutral superlattice, whether or not so much would dissolve. Its planes of guests can set the peak, so a random solution's strength may be quite different. The ideal strength is the first peak of the true stress against the engineering strain, along a path that keeps the cell's periodicity and the symmetry that the load leaves. It is an upper bound for a crystal with no defects, and real ones usually fail far below it.", "method": "r²SCAN, PBEsol and RPBE each relaxed the crystal and followed its own path, in VASP 6.6.1 (a patched build), in a cell of 16 atoms with 432 k-points and Methfessel–Paxton smearing of 0.2 eV. All values are from plane waves to 600 eV and the PAW datasets W_sv_GW and Au_sv_GW. Stresses were corrected for the basis's Pulay stress. An optimiser of ours relaxed whatever the load's symmetry leaves free, until what was left should change the stress by about 1% or 0.02 GPa, though a point, even the peak, can be some 6% high where the crystal is about to give way. The highest point was then nudged, within that symmetry, and relaxed again more tightly. A fall of under 2% or 0.12 GPa isn't counted as a peak. The peak is the highest calculated point, so its strain can be off by half a step, and its stress can be about 2% low. The runs had no spin, and at the highest stress a start from parallel moments found no lower state. With no load, the cell was also relaxed from a shake, which found nothing over 0.015 eV lower. The pure host's path, on its own usual k-mesh, was tested near its highest stress, and further back if it was unstable there. The test took the phonons by finite displacements (Phonopy), at the 32 wavevectors of a supercell of 32 atoms with 216 k-points, and long waves in every direction from the elastic constants under that stress. It misses instabilities at other wavevectors, and any that has healed by that strain. Wavevectors are in the conventional cell's reciprocal vectors. There is no spin–orbit coupling, zero-point motion or temperature.", "known_errors": "Values of this sort haven't been checked against measurements. In a sample of cases, a finer k-mesh with less smearing moved most peaks by under 1%, but several metals' by up to 7%. Where a curve pauses, the mesh can also decide whether that pause counts as the first peak, and so change the value severalfold. Single points in a second code, our DFT code, on the same structures gave most peak stresses within 2%, and all over 1 GPa within 6%. A metal's first slope is less certain than its peak. In tests of a metal with a guest, the finer mesh moved changes from the pure host of under 20% by up to 2 percentage points, so a smaller change means little.", "doubts": ["Some of these results are doubtful; see the notes after them."], "peak_stress_GPa": {"r2SCAN": 22.7, "PBEsol": 19.9, "RPBE": 18.6}, "agreement": "The methods span 4.1 GPa, or 20% of their mean size.", "strain_at_the_peak_percent": {"r2SCAN": 16.3, "PBEsol": 10.0, "RPBE": 15.0}, "how_the_path_ends": {"r2SCAN, PBEsol and RPBE": "The stress passes through a smooth peak."}, "earlier_instability": "Whether a distortion that the path forbids sets in earlier wasn't tested. In r²SCAN, in the pure host, no tested phonon or long wave is clearly unstable at a strain of 12.5%, where the stress is 96% of its highest.", "pure_host_peak_stress_on_the_same_k_points_GPa": {"r2SCAN": 32.3, "PBEsol": 29.8, "RPBE": 27.4}, "change_from_the_pure_host_percent": {"r2SCAN": -29.7, "PBEsol": -33.4, "RPBE": -32.1}, "agreement_on_the_change": "The methods agree on the sign. They span 3.7 percentage points, or 12% of their mean size.", "unstrained_crystal": {"space_group": "Pm-3m (221)", "conventional_cell_to_which_the_indices_refer_as_a_mean_over_the_supercell": {"r2SCAN": {"a_ang": 3.174}, "PBEsol": {"a_ang": 3.161}, "RPBE": {"a_ang": 3.204}}, "volume_that_the_guest_adds_good_to_about_1_r2SCAN_ang3": 1.7, "structure_r2SCAN": {"cell_ang": [[0.0, 6.348, 0.0], [6.348, 0.0, 0.0], [0.0, 0.0, -6.348]], "atoms_ang": ["W 1.607 4.741 -4.741", "W 4.741 1.607 -4.741", "W 0.000 0.000 -3.174", "W 1.607 1.607 -1.607", "W 3.174 0.000 0.000", "W 0.000 3.174 0.000", "W 1.607 1.607 -4.741", "W 3.174 3.174 -3.174", "W 4.741 1.607 -1.607", "W 1.607 4.741 -1.607", "W 3.174 3.174 0.000", "W 4.741 4.741 -4.741", "W 0.000 3.174 -3.174", "W 3.174 0.000 -3.174", "W 4.741 4.741 -1.607", "Au 0.000 0.000 0.000"]}}, "path_r2SCAN": {"columns": ["strain_percent", "stress_GPa", "energy_meV_per_atom", "volume_change_percent", "strain_along_x_percent", "strain_along_y_percent", "the_W–W_bond_that_stretches_most_ang"], "rows": ["0.0 | 0.0 | 0.0 | 0.0 | 0.0 | 0.0 | 3.214", "1.0 | 3.44 | 1.7 | 0.4 | -0.3 | -0.3 | 3.25", "2.5 | 8.09 | 10.3 | 0.9 | -0.8 | -0.8 | 3.306", "5.0 | 14.5 | 38.2 | 1.8 | -1.5 | -1.5 | 3.401", "7.5 | 19.1 | 78.7 | 2.6 | -2.3 | -2.3 | 3.498", "10.0 | 21.4 | 126.9 | 3.1 | -3.2 | -3.2 | 3.598", "12.5 | 22.1 | 177.1 | 3.4 | -4.1 | -4.1 | 3.697", "15.0 | 22.5 | 227.7 | 3.6 | -5.1 | -5.1 | 3.784", "16.3 | 22.7 | 254.9 | 3.7 | -5.6 | -5.6 | 3.826", "17.5 | 22.6 | 278.2 | 3.8 | -6.0 | -6.0 | 3.859", "18.1 | 21.9 | 290.2 | 3.7 | -6.3 | -6.3 | 3.859", "18.8 | 20.6 | 301.9 | 3.5 | -6.7 | -6.7 | 3.855", "20.0 | 17.7 | 322.6 | 3.1 | -7.3 | -7.3 | 3.859"]}, "path_PBEsol_strain_percent_and_stress_GPa": "0.0 0.0; 1.0 3.26; 2.5 7.64; 5.0 13.7; 7.5 18.0; 8.8 19.3; 10.0 19.9; 11.2 19.9; 12.5 19.8; 15.0 19.8; 17.5 18.2", "path_RPBE_strain_percent_and_stress_GPa": "0.0 0.0; 1.0 3.0; 2.5 6.99; 5.0 12.5; 7.5 16.4; 10.0 18.2; 12.5 18.5; 15.0 18.6; 17.5 18.0", "at_the_highest_stress_r2SCAN": {"space_group": "P4/mmm (123)", "stresses_xx_yy_zz_yz_xz_xy_GPa_tension_positive": [0.01, 0.01, 22.7, 0.0, 0.0, 0.0], "bonds_in_the_cell_with_their_lengths_unstrained_and_here_ang": ["4 W–W: 3.21 to 3.83", "2 W–Au: 3.17 to 3.69", "6 W–W: 3.17 to 3.69", "4 W–W: 3.13 to 3.56", "8 W–W: 2.74 to 2.86", "16 W–W: 2.76 to 2.86", "8 W–Au: 2.78 to 2.85", "4 more sets", "12 W–W: 3.17 to 3.00", "4 W–Au: 3.17 to 3.00", "8 W–W: 3.21 to 2.99"], "structure": {"cell_ang": [[0.0, 5.994, 0.0], [5.994, 0.0, 0.0], [0.0, 0.0, -7.385]], "atoms_ang": ["W 1.495 4.500 -5.472", "W 4.500 1.495 -5.472", "W 0.000 0.000 -3.693", "W 1.495 1.495 -1.913", "W 2.997 0.000 0.000", "W 0.000 2.997 0.000", "W 1.495 1.495 -5.472", "W 2.997 2.997 -3.693", "W 4.500 1.495 -1.913", "W 1.495 4.500 -1.913", "W 2.997 2.997 0.000", "W 4.500 4.500 -5.472", "W 0.000 2.997 -3.693", "W 2.997 0.000 -3.693", "W 4.500 4.500 -1.913", "Au 0.000 0.000 0.000"]}}, "notes_on_the_results": {"doubts": ["The functionals peak at very different strains, so they may not fail in the same way."]}, "run_times": ["r²SCAN relaxation of the crystal, in VASP, 2 runs (1 atoms): 32 to 237 s each on 16 vCPUs (AMD EPYC).", "r²SCAN relaxations of the crystal with its guest, in VASP (16 atoms): 1,687 s on 32 vCPUs (AMD EPYC).", "r²SCAN relaxations along the path, in VASP, 4 runs (16 atoms): 1,340 to 1,723 s each on 32 vCPUs (AMD EPYC, Intel Xeon).", "r²SCAN relaxations along the path, in VASP, 2 runs (1 atoms): 268 to 558 s each on 16 vCPUs (AMD EPYC, Intel Xeon).", "r²SCAN phonons and stiffness of the unstrained crystal, in VASP (32 atoms): 3,227 s on 32 vCPUs (AMD EPYC).", "r²SCAN phonons and stiffness of the strained crystal, in VASP (32 atoms): 3,021 s on 32 vCPUs (AMD EPYC).", "r²SCAN single point at the peak, and a trial of moments, in VASP (16 atoms): 1,231 s on 32 vCPUs (Intel Xeon).", "PBEsol relaxation of the crystal, in VASP (16 atoms): 489 s on 32 vCPUs (Intel Xeon).", "PBEsol relaxations along the path, in VASP, 3 runs (16 atoms): 1,378 to 1,496 s each on 32 vCPUs (AMD EPYC, Intel Xeon).", "PBEsol relaxation of the crystal, in VASP (1 atoms): 34 s on 16 vCPUs (Intel Xeon).", "PBEsol relaxations along the path, in VASP (1 atoms): 265 s on 16 vCPUs (AMD EPYC).", "RPBE relaxation of the crystal, in VASP (16 atoms): 344 s on 32 vCPUs (AMD EPYC).", "RPBE relaxations along the path, in VASP, 2 runs (16 atoms): 919 to 1,235 s each on 32 vCPUs (AMD EPYC).", "RPBE relaxation of the crystal, in VASP (1 atoms): 74 s on 16 vCPUs (AMD EPYC).", "RPBE relaxations along the path, in VASP (1 atoms): 141 s on 16 vCPUs (Intel Xeon)."]}